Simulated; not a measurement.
{"series": "Single impacts of Ar at 50 eV on monoclinic HfO₂(-111), along the normal, aimed at point 1 of an evenly scattered sequence", "what_changes": "the surface's ending or coverage, and with it the atoms at the aim", "about": "These values are gathered from the members' own records, and the series may have further members that aren't given here. A pair of members is compared in the methods that have both. The methods disagree on it if two put it in opposite orders, each by more than any stated margin, and it's otherwise too close to tell if one is within that margin. Signs are counted likewise. A percentage is null where the mean size is within the margin. Agreement between methods doesn't show that they're right.", "quantities": [{"quantity": "the share of its energy that the projectile takes away, in %", "methods_and_checks": ["Each value is from one trajectory of a neutral atom into a slab at rest, by Born–Oppenheimer dynamics in VASP in the functional that is named. It hasn't been checked against measurements. The periodic cells are small, which can change what leaves and the damage. Such cells were tested against much larger ones with Ar, on a learned potential. Where either cell lost an atom off its top, both lost as many in about 70%. The counts of broken bonds differed by 28% of their mean. Bonds are judged by distance."], "members": [{"member": "bare monoclinic HfO₂(-111)", "note": "In r²SCAN: The Ar hasn't left by the end, when it's 1.4 Å beneath the host's top, with 0.4 eV of kinetic energy. Once relaxed it lies 2.4 Å beneath the host's top, 2.49 Å from the nearest O. Nothing leaves within 385 fs. Once relaxed, atoms of the slab that have moved by over 1 Å: 4 O (the deepest began 3.5 Å beneath the host's top), of which 1 took a like atom's place. The furthest move is 3.02 Å. Bonds between its remaining atoms that are broken: 6 Hf–O. New ones: 6 Hf–O (2.04 to 2.30 Å)."}, {"member": "chlorinated monoclinic HfO₂(-111), with 2.3 terminal Cl and 6.9 bridging Cl per nm²", "note": "In r²SCAN: The Ar is reflected, and keeps 0.72 eV (1.4% of its energy). Nothing else leaves within 707 fs. No bond is left broken or new. Its own record lists a doubt.", "r²SCAN": 1.4}, {"member": "fluorinated monoclinic HfO₂(-111), with 18.3 F per nm²", "note": "In r²SCAN: The Ar is still trapped at the end, and once relaxed lies 1.5 Å beneath the host's top, 2.51 Å from the nearest O. Nothing leaves within 332 fs. Once relaxed, atoms of the slab that have moved by over 1 Å: 1 O (it began 1.7 Å beneath the host's top). The furthest move is 1.78 Å. Bonds between its remaining atoms that are broken: 4 Hf–O. New ones: 3 Hf–O (2.15 to 2.37 Å).", "r²SCAN": 0.0}, {"member": "hydroxylated monoclinic HfO₂(-111), with 2.3 terminal OH and 2.3 bridging OH per nm²", "note": "In r²SCAN: The Ar hasn't left by the end, when it's 1.0 Å beneath the host's top, with 0.4 eV of kinetic energy. Once relaxed it lies 3.2 Å above the host's top, 3.39 Å from the nearest H. Nothing leaves within 428 fs. Once relaxed, atoms of the slab that have moved by over 1 Å: 3 O and 5 H (the deepest began 1.3 Å beneath the host's top), of which 1 took a like atom's place. The furthest move is 4.32 Å. Bonds between its remaining atoms that are broken: 3 Hf–O and 2 O–H. New ones: 3 Hf–O and 2 O–H (0.97 to 2.49 Å). Its own record lists a doubt."}, {"member": "hydroxylated monoclinic HfO₂(-111), with 2.3 terminal OH, 2.3 bridging OH and 2.3 H₂O per nm²", "note": "In r²SCAN: The Ar is reflected, and keeps 8.64 eV (17.3% of its energy). Nothing else leaves within 317 fs. Once relaxed, atoms of the slab that have moved by over 1 Å: 3 O and 6 H (the deepest began 1.0 Å beneath the host's top), of which 2 took a like atom's place (1 with no change of bonds, as when a group turns). The furthest move is 5.85 Å. Bonds between its remaining atoms that are broken: 3 Hf–O and 1 O–H. New ones: 3 Hf–O and 1 O–H (1.04 to 2.35 Å). Its own record lists a doubt.", "r²SCAN": 17.3}, {"member": "fluorinated monoclinic HfO₂(-111), with 18.3 F per nm², after 4.6 exchanges per nm² of O for 2 F", "note": "In r²SCAN: The Ar is reflected, and keeps 1.92 eV (3.8% of its energy). Nothing else leaves within 430 fs. Once relaxed, atoms of the slab that have moved by over 1 Å: 1 O and 3 F (the deepest began 4.5 Å beneath the host's top), of which 2 took a like atom's place. The furthest move is 2.72 Å. Bonds between its remaining atoms that are broken: 2 Hf–F and 1 Hf–O. New ones: 3 Hf–F (2.12 to 2.37 Å).", "r²SCAN": 3.8}, {"member": "fluorinated monoclinic HfO₂(-111), with 18.3 F per nm², after adding 6.1 HF per nm²", "note": "In r²SCAN: The Ar hasn't left by the end, when it's 0.5 Å above the host's top, with 5.5 eV of kinetic energy. Nothing leaves within 273 fs. An atom was still fast at the end, so the slab wasn't relaxed. Its own record lists a doubt.", "RPBE": 5.3}, {"member": "bare monoclinic HfO₂(-111), after adding 10.7 HF per nm²", "note": "In r²SCAN: The Ar is reflected, and keeps 6.61 eV (13.2% of its energy). Knocked off the top: HF. Once relaxed, atoms of the slab that have moved by over 1 Å: 1 O, 1 F and 2 H (the deepest began 1.7 Å beneath the host's top). The furthest move is 2.50 Å. Bonds between its remaining atoms that are broken: 1 O–H. New ones: 1 O–H (0.99 Å). Its own record lists a doubt.", "r²SCAN": 13.2}]}, {"quantity": "the projectile's greatest depth beneath the top layer of Hf atoms, in Å", "methods_and_checks": ["Each value is from one trajectory of a neutral atom into a slab at rest, by Born–Oppenheimer dynamics in VASP in the functional that is named. It hasn't been checked against measurements. That layer's height is the one above which the slab at rest has about one such atom per 30 Å²."], "members": [{"member": "bare monoclinic HfO₂(-111)", "note": "Its highest Hf, which is bonded to 6 O, lies 0.3 Å above that layer, and its highest atom of any kind 1.2 Å.", "r²SCAN": 1.81}, {"member": "chlorinated monoclinic HfO₂(-111), with 2.3 terminal Cl and 6.9 bridging Cl per nm²", "note": "Its highest Hf, which is bonded to 3 Cl and 4 O, lies 0.1 Å above that layer, and its highest atom of any kind 2.3 Å. Its own record lists a doubt.", "r²SCAN": 0.88}, {"member": "fluorinated monoclinic HfO₂(-111), with 18.3 F per nm²", "note": "Its highest Hf, which is bonded to 3 O and 5 F, lies 0.3 Å above that layer, and its highest atom of any kind 2.1 Å.", "r²SCAN": 1.62}, {"member": "hydroxylated monoclinic HfO₂(-111), with 2.3 terminal OH and 2.3 bridging OH per nm²", "note": "Its highest Hf, which is bonded to 6 O, lies 0.2 Å above that layer, and its highest atom of any kind 2.5 Å. Its own record lists a doubt.", "r²SCAN": 1.19}, {"member": "hydroxylated monoclinic HfO₂(-111), with 2.3 terminal OH, 2.3 bridging OH and 2.3 H₂O per nm²", "note": "Its highest Hf, which is bonded to 6 O, lies 0.1 Å above that layer, and its highest atom of any kind 2.4 Å. Its own record lists a doubt.", "r²SCAN": -0.21}, {"member": "fluorinated monoclinic HfO₂(-111), with 18.3 F per nm², after 4.6 exchanges per nm² of O for 2 F", "note": "Its highest Hf, which is bonded to 6 F, lies 2.9 Å above that layer, and its highest atom of any kind 4.2 Å.", "r²SCAN": 0.43}, {"member": "fluorinated monoclinic HfO₂(-111), with 18.3 F per nm², after adding 6.1 HF per nm²", "note": "Its highest Hf, which is bonded to 7 F, lies 3.4 Å above that layer, and its highest atom of any kind 4.9 Å. Its own record lists a doubt.", "r²SCAN": 0.19, "PBEsol": 0.51, "RPBE": 0.64}, {"member": "bare monoclinic HfO₂(-111), after adding 10.7 HF per nm²", "note": "Its highest Hf, which is bonded to 6 F, lies 3.5 Å above that layer, and its highest atom of any kind 5.0 Å. Its own record lists a doubt.", "r²SCAN": -0.97}]}, {"quantity": "the greatest kinetic energy of any of the slab's atoms, in eV", "methods_and_checks": ["Each value is from one trajectory of a neutral atom into a slab at rest, by Born–Oppenheimer dynamics in VASP in the functional that is named. It hasn't been checked against measurements."], "members": [{"member": "bare monoclinic HfO₂(-111)", "r²SCAN": 14.25}, {"member": "chlorinated monoclinic HfO₂(-111), with 2.3 terminal Cl and 6.9 bridging Cl per nm²", "note": "Its own record lists a doubt.", "r²SCAN": 17.26}, {"member": "fluorinated monoclinic HfO₂(-111), with 18.3 F per nm²", "r²SCAN": 9.48}, {"member": "hydroxylated monoclinic HfO₂(-111), with 2.3 terminal OH and 2.3 bridging OH per nm²", "note": "Its own record lists a doubt.", "r²SCAN": 12.6}, {"member": "hydroxylated monoclinic HfO₂(-111), with 2.3 terminal OH, 2.3 bridging OH and 2.3 H₂O per nm²", "note": "Its own record lists a doubt.", "r²SCAN": 9.52}, {"member": "fluorinated monoclinic HfO₂(-111), with 18.3 F per nm², after 4.6 exchanges per nm² of O for 2 F", "r²SCAN": 14.73}, {"member": "fluorinated monoclinic HfO₂(-111), with 18.3 F per nm², after adding 6.1 HF per nm²", "note": "Its own record lists a doubt.", "r²SCAN": 22.93, "PBEsol": 22.52, "RPBE": 23.62}, {"member": "bare monoclinic HfO₂(-111), after adding 10.7 HF per nm²", "note": "Its own record lists a doubt.", "r²SCAN": 9.24}]}, {"quantity": "the potential energy at the step with the greatest force on the projectile, in eV", "methods_and_checks": ["Single points in VASP on structures from one r²SCAN trajectory for each member, counted from the slab at rest and the projectile far away. All the methods share those structures, and what an impact leaves is partly chance, so their agreement doesn't make a jump between members a trend. No such energy has been checked against a measurement."], "members": [{"member": "bare monoclinic HfO₂(-111)", "r²SCAN": 21.4, "r²SCAN+rVV10": 21.17, "PBEsol": 20.22, "RPBE": 22.21}, {"member": "chlorinated monoclinic HfO₂(-111), with 2.3 terminal Cl and 6.9 bridging Cl per nm²", "note": "Its own record lists a doubt.", "r²SCAN": 20.41, "r²SCAN+rVV10": 20.14, "PBEsol": 19.07, "RPBE": 21.22}, {"member": "fluorinated monoclinic HfO₂(-111), with 18.3 F per nm²", "r²SCAN": 21.88, "r²SCAN+rVV10": 21.61, "PBEsol": 20.7, "RPBE": 23.06}, {"member": "hydroxylated monoclinic HfO₂(-111), with 2.3 terminal OH and 2.3 bridging OH per nm²", "note": "Its own record lists a doubt.", "r²SCAN": 22.17, "r²SCAN+rVV10": 21.93, "PBEsol": 20.96, "RPBE": 23.02}, {"member": "hydroxylated monoclinic HfO₂(-111), with 2.3 terminal OH, 2.3 bridging OH and 2.3 H₂O per nm²", "note": "Its own record lists a doubt.", "r²SCAN": 28.17, "r²SCAN+rVV10": 27.86, "PBEsol": 26.48, "RPBE": 29.19}, {"member": "fluorinated monoclinic HfO₂(-111), with 18.3 F per nm², after 4.6 exchanges per nm² of O for 2 F", "r²SCAN": 12.45, "r²SCAN+rVV10": 12.25, "PBEsol": 11.77, "RPBE": 13.1}, {"member": "fluorinated monoclinic HfO₂(-111), with 18.3 F per nm², after adding 6.1 HF per nm²", "note": "Its own record lists a doubt.", "r²SCAN": 16.33, "r²SCAN+rVV10": 16.06, "PBEsol": 15.41, "RPBE": 17.39}, {"member": "bare monoclinic HfO₂(-111), after adding 10.7 HF per nm²", "note": "Its own record lists a doubt.", "r²SCAN": 15.61, "r²SCAN+rVV10": 15.38, "PBEsol": 14.61, "RPBE": 16.59, "HSE06": 15.59}], "agreement": {"margin": 0.2, "all methods": {"on_each_member's_sign": {"agree": 8, "disagree": 0}, "on_each_pair's_order": {"agree": 27, "disagree": 0, "too_close_to_tell": 1}}, "r²SCAN+rVV10 against r²SCAN": {"on_each_member's_sign": {"agree": 8, "disagree": 0}, "on_each_pair's_order": {"agree": 28, "disagree": 0}, "mean_difference": -0.252, "mean_absolute_difference_as_percent_of_the_mean_size": 1.3, "mean_absolute_difference_in_changes_between_members_as_percent_of_their_mean_size": 0.7}, "PBEsol against r²SCAN": {"on_each_member's_sign": {"agree": 8, "disagree": 0}, "on_each_pair's_order": {"agree": 28, "disagree": 0}, "mean_difference": -1.15, "mean_absolute_difference_as_percent_of_the_mean_size": 5.8, "mean_absolute_difference_in_changes_between_members_as_percent_of_their_mean_size": 6.1}, "RPBE against r²SCAN": {"on_each_member's_sign": {"agree": 8, "disagree": 0}, "on_each_pair's_order": {"agree": 27, "disagree": 0, "too_close_to_tell": 1}, "mean_difference": 0.92, "mean_absolute_difference_as_percent_of_the_mean_size": 4.6, "mean_absolute_difference_in_changes_between_members_as_percent_of_their_mean_size": 3.6}}}, {"quantity": "the lasting energy of the relaxed slab and of all that left it, in eV", "methods_and_checks": ["Single points in VASP on structures from one r²SCAN trajectory for each member, counted from the slab at rest and the projectile far away. All the methods share those structures, and what an impact leaves is partly chance, so their agreement doesn't make a jump between members a trend. No such energy has been checked against a measurement. The periodic cells are small, which can change what leaves and the damage. Such cells were tested against much larger ones with Ar, on a learned potential. Where either cell lost an atom off its top, both lost as many in about 70%. The counts of broken bonds differed by 28% of their mean. Bonds are judged by distance."], "members": [{"member": "bare monoclinic HfO₂(-111)", "r²SCAN": 5.31, "r²SCAN+rVV10": 4.92, "PBEsol": 4.83, "RPBE": 6.31}, {"member": "chlorinated monoclinic HfO₂(-111), with 2.3 terminal Cl and 6.9 bridging Cl per nm²", "note": "No bond is left broken or new. Its own record lists a doubt."}, {"member": "fluorinated monoclinic HfO₂(-111), with 18.3 F per nm²", "r²SCAN": 7.52, "r²SCAN+rVV10": 7.51, "PBEsol": 7.06, "RPBE": 6.67}, {"member": "hydroxylated monoclinic HfO₂(-111), with 2.3 terminal OH and 2.3 bridging OH per nm²", "note": "Its own record lists a doubt.", "r²SCAN": 1.0, "r²SCAN+rVV10": 1.02, "PBEsol": 1.12, "RPBE": 0.94}, {"member": "hydroxylated monoclinic HfO₂(-111), with 2.3 terminal OH, 2.3 bridging OH and 2.3 H₂O per nm²", "note": "Its own record lists a doubt.", "r²SCAN": 1.06, "r²SCAN+rVV10": 1.11, "PBEsol": 1.0, "RPBE": 0.88}, {"member": "fluorinated monoclinic HfO₂(-111), with 18.3 F per nm², after 4.6 exchanges per nm² of O for 2 F", "r²SCAN": 0.48, "r²SCAN+rVV10": 0.57, "PBEsol": 0.51, "RPBE": 0.06}, {"member": "fluorinated monoclinic HfO₂(-111), with 18.3 F per nm², after adding 6.1 HF per nm²", "note": "An atom was still fast at the end, so the slab wasn't relaxed. Its own record lists a doubt."}, {"member": "bare monoclinic HfO₂(-111), after adding 10.7 HF per nm²", "note": "Its own record lists a doubt.", "r²SCAN": 1.28, "r²SCAN+rVV10": 1.45, "PBEsol": 1.17, "RPBE": 0.48}], "agreement": {"margin": 0.3, "all methods": {"on_each_member's_sign": {"agree": 5, "disagree": 0, "too_close_to_tell": 1}, "on_each_pair's_order": {"agree": 12, "disagree": 2, "too_close_to_tell": 1}}, "r²SCAN+rVV10 against r²SCAN": {"on_each_member's_sign": {"agree": 6, "disagree": 0}, "on_each_pair's_order": {"agree": 12, "disagree": 0, "too_close_to_tell": 3}, "mean_difference": -0.0117, "mean_absolute_difference_as_percent_of_the_mean_size": 4.4, "mean_absolute_difference_in_changes_between_members_as_percent_of_their_mean_size": 6.5}, "PBEsol against r²SCAN": {"on_each_member's_sign": {"agree": 6, "disagree": 0}, "on_each_pair's_order": {"agree": 12, "disagree": 0, "too_close_to_tell": 3}, "mean_difference": -0.16, "mean_absolute_difference_as_percent_of_the_mean_size": 7.6, "mean_absolute_difference_in_changes_between_members_as_percent_of_their_mean_size": 9.3}, "RPBE against r²SCAN": {"on_each_member's_sign": {"agree": 5, "disagree": 0, "too_close_to_tell": 1}, "on_each_pair's_order": {"agree": 12, "disagree": 0, "too_close_to_tell": 3}, "mean_difference": -0.218, "mean_absolute_difference_as_percent_of_the_mean_size": 19.9, "mean_absolute_difference_in_changes_between_members_as_percent_of_their_mean_size": 24.2}}}]}